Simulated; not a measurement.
{"formula": "Ni4Ag2Si7", "space_group": "C2/m", "property": "orbital make-up of the electronic states", "method": {"name": "r²SCAN, with Löwdin's projections of the states", "program": "our DFT code", "known_error": "In our tests on 61 crystals, our DFT code and VASP agreed within 0.05 eV on a centre and 1 point on a share nine times in ten, but another choice of orbitals often changes a share by 10 to 60% of itself, and typically moves a centre by 0.1 eV, or by 0.3 for an early metal's d and 0.7 for a metal's p."}, "notes": ["Our DFT code projects the states on free atoms' orbitals, made orthogonal by Löwdin's method, and our own script averages over energy, so counts and shares are approximate.", "A shell's centre is the mean energy of the middle 80% of its filled states, over all its element's atoms, and its marks are the means around their 10% and 90% points. Its count includes its share of the bonds, so a formally empty shell has one too.", "Energies are from the Fermi level, and states are counted down to −12 eV, or −17 for Si 3p. A shell may have gaps between its marks, so its centre is a mean and needn't be a level. Weight in a distant band can pull a mark far out, and the centre too.", "Densities of states are of both spins, and are converged to about 5%, except beside narrow peaks and in dips. Those at the Fermi level are averaged over about 0.1 eV, so beside a steep edge they take in its tail.", "The rest of the states lies in shells that aren't named, such as most elements' outer s, or in no orbital, as between the atoms. Most metals' empty p shells aren't projected on, so their neighbours' counts and shares take in part of that weight."], "values": {"filled_shells": {"Ni 3d": {"electrons_per_atom": 8.9, "centre_eV": -3.3, "lower_mark_eV": -5.3, "upper_mark_eV": -1.8}, "Ag 4d": {"electrons_per_atom": 9.7, "centre_eV": -5.43, "lower_mark_eV": -6.5, "upper_mark_eV": -3.7}, "Si 3p": {"electrons_per_atom": 2.9, "centre_eV": -4.64, "lower_mark_eV": -9.3, "upper_mark_eV": -1.1}}, "states_at_the_fermi_level_per_eV_per_atom": 0.15, "mean_states_per_eV_per_atom_in_ranges_from_the_fermi_level": {"−1.5 to 0 eV": 0.33, "−0.3 to 0 eV": 0.18, "0 to 0.3 eV": 0.16, "0 to 1.5 eV": 0.26}, "shares_at_the_fermi_level_percent": {"Si 3p": 50, "Ni 3d": 28, "Ag 4d": 4, "the rest": 19}, "states_at_the_fermi_level_per_eV_per_atom_of_its_element": {"Ni 3d": 0.13, "Ag 4d": 0.034, "Si 3p": 0.13}}, "structure": {"cell": {"a": 12.748, "b": 3.757, "c": 7.993, "beta": 109.94}, "sites": [["Ni", "4i", 0.1541, 0, 0.5867], ["Ni", "4i", 0.4926, 0, 0.8338], ["Ag", "4i", 0.3041, 0, 0.9101], ["Si", "2a", 0, 0, 0], ["Si", "4i", 0.0053, 0, 0.3324], ["Si", "4i", 0.3337, 0, 0.5749], ["Si", "4i", 0.3513, 0, 0.2499]], "relaxed_in": "r²SCAN", "starting_structure": "a guess, made by putting other elements into another crystal's structure, and relaxing or resizing it with learned potentials"}, "ground_state": {"method": "r²SCAN", "program": "our DFT code", "energy_above_hull_meV_per_atom": 36, "magnetic_order": "none"}, "notes_on_the_results": {"notes": ["Within 1.5 eV of the Fermi level the density of states, per eV and atom and averaged over about 0.1 eV, is highest (0.48) at −1.00 eV. Within 1.5 eV of the Fermi level it is lowest (0.14) at +0.05 eV."]}, "run_times": {"this_property": ["Our DFT code, r²SCAN single point with density of states (13 atoms, 500 k-points, 2,916-point k-mesh for the density of states): 69 s on 16 vCPUs (AMD EPYC)."]}}